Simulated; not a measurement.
{"material": "Pcca BiGaO₃(001) on Cmce BaSiN₂(010)", "family": "junctions of semiconductors and insulators", "design": {"substrate": "BaSiN2", "film": "BiGaO3", "fit": 1}, "method": "One abrupt interface between two stoichiometric slabs in vacuum, at 0 K, with the film strained to the substrate. Indices are on the axes of each space group's standard setting. Each crystal was relaxed beforehand in r²SCAN+rVV10 in VASP. The learned potential PET-MAD ranked its faces and endings, and with D3 chose the arrangement, and but for magnetic metals and some other magnets set the film's thinning and inner displacements and each slab's far face, which DFT holds as they are. r²SCAN+rVV10 in our DFT code (PAW, 480 eV, dipole correction) relaxed up to 6 Å on each side of the interface, and the same atoms of each slab alone, for up to three pairs of endings. The values are those of the pair with the highest work of separation less the cost of its two cuts, which is the potential's less what the bare slabs gain in DFT. Band edges are those of the unstrained bulk crystals in HSE06, plus any spin–orbit shift from r²SCAN in VASP, lined up by the atoms' potentials in each slab's middle, and followed to the interface along any field there.", "check_against_measurements": {"summary": "The valence offsets were compared with published measurements on 103 pairs, whatever face was measured, and the conduction offsets on 40, many of them derived from measured gaps. They were 0.91 and 0.93 eV off (root mean square). Half of the valence offsets were within 0.38 eV, but 19 missed by over 1 eV, and the worst by 3.9 eV. Sorted afterwards, those with a face that is said to be made neutral by a partly filled plane, or with a warning of a field, did no better than predicting no change, and those with a gap of over 6 eV were about 1.2 eV off. The work and the dipole are unchecked. About a fifth of the library was added after this comparison: most of its magnets, ordered alloys and semimetals, every crystal of over 24 atoms, and those with Pr, Nd or a noble gas.", "properties": {"valence offset": {"bar": "missed, with a mean error in a change of 0.92 eV, against a bar of 0.35 and 1.76 for predicting no change", "least_change_taken_as_resolved": "0.95 eV"}, "conduction offset": {"bar": "missed, with a mean error in a change of 0.70 eV, against a bar of 0.35 and 1.42 for predicting no change", "least_change_taken_as_resolved": "0.95 eV"}}}, "known_limit": "Our DFT code often warns that a k-mesh, which is shifted off Γ, lacks the crystal's symmetry. For 107 bulk crystals with that warning, the HSE06 gaps were within 0.1 eV of VASP's. Its effect on the slabs is untested.", "warnings": ["Nothing tests how far the two crystals would react in time, or whether this interface could be grown. Other faces, endings or oxygen contents can give very different values."], "caution": "Some of these results are doubtful; see the notes after them.", "substrate": {"formula": "BaSiN2", "space_group": "Cmce", "lattice_lengths_A": [5.599, 11.371, 7.574], "face": "(010)", "cells_in_the_ending": 1, "outer_planes_before_relaxing": "Ba₂, N₄ at 0.7 Å, Si₂ at 1.3 Å, Si₂ at 2.4 Å", "on_the_relaxed_bare_face": "each element's outermost atom lies at a depth of 0.0 Å for Ba, 0.6 Å for N and 1.2 Å for Si", "hse06_gap_eV": 4.14, "r2scan_rvv10_gap_without_spin_orbit_coupling_eV": 3.4, "spin_orbit_coupling_included": true, "bare_ionisation_energy_eV": 2.33, "bare_electron_affinity_eV": -1.8}, "film": {"formula": "BiGaO3", "space_group": "Pcca", "lattice_lengths_A": [5.413, 5.143, 9.878], "face": "(001)", "cells_in_the_ending": 1, "outer_planes_before_relaxing": "O, BiGa at 1.2 Å, O₂ at 2.0 Å, O₂ at 3.0 Å (the cut goes through a plane of O₂, and leaves it partly filled, with O)", "on_the_relaxed_bare_face": "each element's outermost atom lies at a depth of 0.0 Å for O, 1.0 Å for Bi and 1.3 Å for Ga", "note": "The lattice lengths are the unstrained crystal's, and the bare levels the strained film's.", "hse06_gap_eV": 2.94, "r2scan_rvv10_gap_without_spin_orbit_coupling_eV": 2.34, "spin_orbit_coupling_included": true, "bare_ionisation_energy_eV": 7.2, "bare_electron_affinity_eV": 4.26}, "fit": "3 cells of BiGaO₃(001) on 2 of BaSiN₂(010), with [100] along [100], in 84.8 Å² and 248 atoms; the film is strained by +3.4% and −1.8% in the plane and +0.1% along its normal", "values": {"valence_offset_eV": -2.7, "conduction_offset_eV": -3.9, "work_of_separation_J_per_m2": 0.48, "shortest_distance_across_A": 2.75, "interface_dipole_eV": 2.17, "alignment": "staggered (type II), with the lower conduction edge in BiGaO₃ and the higher valence edge in BaSiN₂"}, "standard_errors": {"valence_offset_eV": 0.2, "conduction_offset_eV": 0.2, "interface_dipole_eV": 0.2}, "definitions": {"valence_offset_eV": "The film's valence edge less the substrate's.", "conduction_offset_eV": "The film's conduction edge less the substrate's.", "work_of_separation_J_per_m2": "The energy to part the interface into two relaxed slabs, with the film still strained.", "shortest_distance_across_A": "The shortest distance between an atom of the substrate and one of the film.", "interface_dipole_eV": "How far joining raises the film's levels against the substrate's, from where a common vacuum level puts them.", "standard_errors": "Rough allowances for tied endings, a field in a slab, charge in r²SCAN's bands or a semimetal's gap on the k-mesh. They aren't statistical, and leave out the method's own error."}, "search": ["the learned potential PET-MAD, with D3's dispersion, relaxed 32 placings, and has a work of separation of 0.67 J/m² for this one", "BaSiN₂ ends, before relaxing and in one cell of its face, in Ba₂, N₄ at 0.7 Å, Si₂ at 1.3 Å, Si₂ at 2.4 Å", "BiGaO₃ ends, before relaxing and in one cell of its face, in O, BiGa at 1.2 Å, O₂ at 2.0 Å, O₂ at 3.0 Å (the cut goes through a plane of O₂, and leaves it partly filled, with O)"], "other_endings": [], "bonding": "shortest distance across 2.75 Å (O–Ba, the film's atom first); contacts within 1.17 times their covalent radii and 0.7 Å of both atoms' shortest: O–Ba 4.7 per nm² at 2.75–2.99 Å", "structure": {"cell_A": [[5.599, 0.0, 0.0], [0.0, 15.148, 0.0], [0.0, 0.0, 56.0]], "symbols": "Ba Ba N N N N Si Si Si Si N N N N Ba Ba Ba Ba N N N N Si Si Si Si N N N N Ba Ba Ba Ba N N N N Si Si Si Si N N N N Ba Ba Ba Ba N N N N Si Si Si Si N N N N Ba Ba Ba Ba N N N N Si Si Si Si N N N N Ba Ba Ba Ba N N N N Si Si Si Si N N N N Ba Ba Ba Ba N N N N Si Si Si Si N N N N Ba Ba Ba Ba N N N N Si Si Si Si N N N N Ba Ba O Ga Bi O O O O Bi Ga O O Ga Bi O O O O Bi Ga O O Ga Bi O O O O Bi Ga O O Ga Bi O O O O Bi Ga O O Ga Bi O O O O Bi Ga O O Ga Bi O O O O Bi Ga O O Ga Bi O O O O Bi Ga O O Ga Bi O O O O Bi Ga O O Ga Bi O O O O Bi Ga O O Ga Bi O O O O Bi Ga O O Ga Bi O O O O Bi Ga O O Ga Bi O O O O Bi Ga O", "substrate_atoms": 128, "positions_from_the_learned_potential_A": [[2.8, 0.37, 6.6], [0.0, 3.43, 6.6], [2.8, 3.13, 7.31], [5.6, 0.67, 7.31], [1.4, 5.69, 7.4], [4.2, 5.69, 7.4], [2.8, 4.82, 7.88], [0.0, 6.56, 7.88], [2.8, 2.72, 9.04], [0.0, 1.09, 9.04], [4.2, 1.9, 9.6], [1.4, 1.9, 9.6], [2.8, 4.39, 9.61], [0.0, 6.99, 9.61], [2.8, 7.06, 10.33], [0.0, 4.32, 10.33], [0.0, 0.49, 12.28], [2.8, 3.3, 12.28], [0.0, 3.18, 13.0], [2.8, 0.61, 13.0], [4.2, 5.68, 13.05], [1.4, 5.68, 13.05], [0.0, 4.85, 13.59], [2.8, 6.51, 13.59], [5.6, 2.72, 14.71], [2.8, 1.06, 14.71], [1.4, 1.89, 15.26], [4.2, 1.89, 15.26], [0.0, 4.4, 15.31], [2.8, 6.96, 15.31], [5.6, 7.08, 16.02], [2.8, 4.28, 16.02], [2.8, 0.49, 17.97], [0.0, 3.3, 17.97], [2.8, 3.18, 18.68], [0.0, 0.61, 18.68], [1.4, 5.68, 18.73], [4.2, 5.68, 18.73], [2.8, 4.85, 19.28], [0.0, 6.51, 19.28], [2.8, 2.72, 20.4], [5.6, 1.06, 20.4], [4.2, 1.89, 20.94], [1.4, 1.89, 20.94], [2.8, 4.4, 20.99], [0.0, 6.96, 20.99], [2.8, 7.08, 21.71], [5.6, 4.28, 21.71], [5.6, 0.49, 23.69], [2.81, 3.24, 23.68], [0.01, 3.19, 24.34], [2.78, 0.56, 24.34], [4.2, 5.67, 24.34], [1.4, 5.67, 24.3], [0.01, 4.87, 24.91], [2.79, 6.46, 24.92], [0.0, 2.76, 26.07], [2.78, 1.01, 26.08], [1.38, 1.87, 26.55], [4.17, 1.92, 26.5], [0.01, 4.44, 26.63], [2.78, 6.86, 26.64], [5.54, 7.09, 27.48], [2.86, 4.17, 27.5], [2.8, 7.94, 6.6], [0.0, 11.01, 6.6], [2.8, 10.71, 7.31], [5.6, 8.24, 7.31], [1.4, 13.26, 7.4], [4.2, 13.26, 7.4], [2.8, 12.39, 7.88], [0.0, 14.13, 7.88], [2.8, 10.29, 9.04], [0.0, 8.66, 9.04], [4.2, 9.47, 9.6], [1.4, 9.48, 9.6], [2.8, 11.97, 9.61], [0.0, 14.56, 9.61], [2.8, 14.63, 10.33], [0.0, 11.89, 10.33], [0.0, 8.07, 12.28], [2.8, 10.87, 12.28], [0.0, 10.75, 13.0], [2.8, 8.19, 13.0], [4.2, 13.25, 13.05], [1.4, 13.25, 13.05], [0.0, 12.42, 13.59], [2.8, 14.09, 13.59], [5.6, 10.3, 14.71], [2.8, 8.64, 14.71], [1.4, 9.47, 15.26], [4.2, 9.47, 15.26], [0.0, 11.97, 15.31], [2.8, 14.54, 15.31], [5.6, 14.66, 16.02], [2.8, 11.85, 16.02], [2.8, 8.07, 17.97], [0.0, 10.87, 17.97], [2.8, 10.75, 18.68], [0.0, 8.19, 18.68], [1.4, 13.25, 18.73], [4.2, 13.25, 18.73], [2.8, 12.42, 19.28], [0.0, 14.09, 19.28], [2.8, 10.3, 20.4], [5.6, 8.64, 20.4], [4.2, 9.47, 20.94], [1.4, 9.47, 20.94], [2.8, 11.97, 20.99], [0.0, 14.54, 20.99], [2.8, 14.66, 21.71], [5.6, 11.85, 21.71], [5.59, 8.09, 23.69], [2.8, 10.82, 23.7], [0.02, 10.74, 24.38], [2.78, 8.15, 24.37], [4.2, 13.22, 24.35], [1.4, 13.23, 24.34], [0.0, 12.42, 24.95], [2.8, 14.03, 24.94], [0.02, 10.31, 26.13], [2.79, 8.56, 26.12], [1.4, 9.43, 26.62], [4.22, 9.4, 26.56], [5.58, 12.0, 26.66], [2.81, 14.48, 26.64], [5.5, 14.86, 27.5], [2.89, 11.66, 27.54], [1.4, 2.41, 49.4], [0.4, 1.73, 48.07], [2.52, 13.96, 48.37], [0.56, 15.09, 47.73], [4.48, 2.61, 47.49], [1.67, 2.6, 46.77], [3.3, 15.05, 46.28], [5.22, 14.1, 45.99], [2.57, 1.45, 45.61], [1.07, 0.89, 44.6], [3.88, 2.28, 44.58], [5.28, 1.56, 43.55], [2.48, 14.19, 43.22], [4.42, 0.19, 42.65], [0.54, 2.93, 42.65], [3.34, 2.93, 41.59], [1.62, 0.19, 41.59], [5.27, 14.18, 41.03], [2.48, 1.56, 40.7], [1.08, 2.25, 39.65], [3.88, 0.86, 39.65], [5.28, 1.56, 38.61], [2.48, 14.18, 38.27], [0.54, 0.2, 37.71], [4.42, 2.92, 37.7], [1.62, 2.92, 36.65], [3.34, 0.2, 36.65], [5.28, 14.18, 36.09], [2.48, 1.56, 35.75], [1.09, 0.86, 34.69], [3.82, 2.24, 34.61], [5.37, 1.71, 33.72], [2.52, 14.29, 33.46], [4.53, 0.48, 32.57], [0.52, 3.2, 32.92], [3.42, 3.09, 31.48], [1.76, 0.44, 31.79], [5.48, 14.28, 31.15], [3.31, 1.27, 31.2], [4.4, 0.57, 29.94], [1.4, 7.46, 49.4], [0.4, 6.78, 48.07], [2.52, 3.86, 48.37], [0.56, 4.99, 47.73], [4.48, 7.66, 47.49], [1.67, 7.65, 46.77], [3.3, 4.95, 46.28], [5.22, 4.01, 45.99], [2.57, 6.5, 45.61], [1.07, 5.94, 44.6], [3.88, 7.33, 44.58], [5.28, 6.61, 43.55], [2.48, 4.09, 43.22], [4.42, 5.24, 42.65], [0.54, 7.98, 42.65], [3.34, 7.98, 41.59], [1.62, 5.24, 41.59], [5.27, 4.08, 41.03], [2.48, 6.61, 40.7], [1.08, 7.3, 39.65], [3.88, 5.91, 39.65], [5.28, 6.61, 38.61], [2.48, 4.08, 38.27], [0.54, 5.25, 37.71], [4.42, 7.97, 37.7], [1.62, 7.97, 36.65], [3.34, 5.25, 36.65], [5.28, 4.08, 36.09], [2.48, 6.61, 35.75], [1.12, 5.9, 34.61], [3.82, 7.23, 34.58], [5.34, 6.7, 33.64], [2.45, 4.16, 33.26], [4.49, 5.54, 32.41], [0.47, 8.2, 32.83], [3.37, 8.2, 31.48], [1.73, 5.49, 31.66], [5.37, 4.19, 30.94], [3.24, 6.41, 31.12], [4.2, 5.67, 29.75], [1.4, 12.51, 49.4], [0.4, 11.83, 48.07], [2.52, 8.91, 48.37], [0.56, 10.04, 47.73], [4.48, 12.71, 47.49], [1.67, 12.7, 46.77], [3.3, 10.0, 46.28], [5.22, 9.06, 45.99], [2.57, 11.55, 45.61], [1.07, 10.99, 44.6], [3.88, 12.38, 44.58], [5.28, 11.66, 43.55], [2.48, 9.14, 43.22], [4.42, 10.29, 42.65], [0.54, 13.03, 42.65], [3.34, 13.03, 41.59], [1.62, 10.29, 41.59], [5.27, 9.13, 41.03], [2.48, 11.66, 40.7], [1.08, 12.35, 39.65], [3.88, 10.96, 39.65], [5.28, 11.66, 38.61], [2.48, 9.13, 38.27], [0.54, 10.3, 37.71], [4.42, 13.02, 37.7], [1.62, 13.02, 36.65], [3.34, 10.3, 36.65], [5.28, 9.13, 36.09], [2.48, 11.66, 35.75], [1.09, 10.88, 34.71], [3.82, 12.32, 34.62], [5.38, 11.74, 33.73], [2.36, 9.11, 33.3], [4.45, 10.59, 32.56], [0.6, 13.29, 33.12], [3.44, 13.28, 31.72], [1.61, 10.61, 31.86], [5.27, 9.42, 30.92], [3.14, 11.51, 31.4], [4.02, 10.9, 29.95]], "relaxed_positions_A": [[2.8, 0.37, 6.6], [0.0, 3.43, 6.6], [2.8, 3.13, 7.31], [5.6, 0.67, 7.31], [1.4, 5.69, 7.4], [4.2, 5.69, 7.4], [2.8, 4.82, 7.88], [0.0, 6.56, 7.88], [2.8, 2.72, 9.04], [0.0, 1.09, 9.04], [4.2, 1.9, 9.6], [1.4, 1.9, 9.6], [2.8, 4.39, 9.61], [0.0, 6.99, 9.61], [2.8, 7.06, 10.33], [0.0, 4.32, 10.33], [0.0, 0.49, 12.28], [2.8, 3.3, 12.28], [0.0, 3.18, 13.0], [2.8, 0.61, 13.0], [4.2, 5.68, 13.05], [1.4, 5.68, 13.05], [0.0, 4.85, 13.59], [2.8, 6.51, 13.59], [5.6, 2.72, 14.71], [2.8, 1.06, 14.71], [1.4, 1.89, 15.26], [4.2, 1.89, 15.26], [0.0, 4.4, 15.31], [2.8, 6.96, 15.31], [5.6, 7.08, 16.02], [2.8, 4.28, 16.02], [2.8, 0.49, 17.97], [0.0, 3.3, 17.97], [2.8, 3.18, 18.68], [0.0, 0.61, 18.68], [1.4, 5.68, 18.73], [4.2, 5.68, 18.73], [2.8, 4.85, 19.28], [0.0, 6.51, 19.28], [2.8, 2.72, 20.4], [5.6, 1.06, 20.4], [4.2, 1.89, 20.94], [1.4, 1.89, 20.94], [2.8, 4.4, 20.99], [0.0, 6.96, 20.99], [2.8, 7.08, 21.71], [5.6, 4.28, 21.71], [5.59, 0.52, 23.66], [2.8, 3.26, 23.67], [0.01, 3.22, 24.35], [2.76, 0.58, 24.36], [4.19, 5.69, 24.39], [1.39, 5.68, 24.34], [0.0, 4.88, 24.94], [2.78, 6.49, 24.95], [-0.01, 2.78, 26.09], [2.76, 1.03, 26.1], [1.36, 1.9, 26.56], [4.15, 1.94, 26.48], [0.0, 4.45, 26.66], [2.77, 6.9, 26.66], [5.51, 7.12, 27.43], [2.84, 4.21, 27.46], [2.8, 7.94, 6.6], [0.0, 11.01, 6.6], [2.8, 10.71, 7.31], [5.6, 8.24, 7.31], [1.4, 13.26, 7.4], [4.2, 13.26, 7.4], [2.8, 12.39, 7.88], [0.0, 14.13, 7.88], [2.8, 10.29, 9.04], [0.0, 8.66, 9.04], [4.2, 9.47, 9.6], [1.4, 9.48, 9.6], [2.8, 11.97, 9.61], [0.0, 14.56, 9.61], [2.8, 14.63, 10.33], [0.0, 11.89, 10.33], [0.0, 8.07, 12.28], [2.8, 10.87, 12.28], [0.0, 10.75, 13.0], [2.8, 8.19, 13.0], [4.2, 13.25, 13.05], [1.4, 13.25, 13.05], [0.0, 12.42, 13.59], [2.8, 14.09, 13.59], [5.6, 10.3, 14.71], [2.8, 8.64, 14.71], [1.4, 9.47, 15.26], [4.2, 9.47, 15.26], [0.0, 11.97, 15.31], [2.8, 14.54, 15.31], [5.6, 14.66, 16.02], [2.8, 11.85, 16.02], [2.8, 8.07, 17.97], [0.0, 10.87, 17.97], [2.8, 10.75, 18.68], [0.0, 8.19, 18.68], [1.4, 13.25, 18.73], [4.2, 13.25, 18.73], [2.8, 12.42, 19.28], [0.0, 14.09, 19.28], [2.8, 10.3, 20.4], [5.6, 8.64, 20.4], [4.2, 9.47, 20.94], [1.4, 9.47, 20.94], [2.8, 11.97, 20.99], [0.0, 14.54, 20.99], [2.8, 14.66, 21.71], [5.6, 11.85, 21.71], [5.59, 8.11, 23.67], [2.8, 10.84, 23.68], [0.01, 10.77, 24.38], [2.77, 8.16, 24.37], [4.19, 13.26, 24.39], [1.39, 13.25, 24.37], [-0.01, 12.44, 24.97], [2.78, 14.06, 24.96], [0.0, 10.33, 26.13], [2.78, 8.58, 26.12], [1.4, 9.46, 26.6], [4.2, 9.43, 26.54], [5.58, 12.01, 26.68], [2.78, 14.51, 26.66], [5.49, 14.84, 27.39], [2.87, 11.69, 27.49], [1.44, 2.39, 49.29], [0.44, 1.71, 47.95], [2.55, 13.94, 48.25], [0.59, 15.07, 47.62], [4.51, 2.59, 47.38], [1.7, 2.58, 46.65], [3.33, 15.03, 46.16], [5.25, 14.08, 45.87], [2.6, 1.43, 45.49], [1.1, 0.87, 44.49], [3.91, 2.26, 44.46], [5.31, 1.54, 43.43], [2.51, 14.16, 43.1], [4.45, 0.17, 42.53], [0.57, 2.91, 42.54], [3.37, 2.91, 41.47], [1.65, 0.17, 41.48], [5.31, 14.16, 40.91], [2.51, 1.54, 40.58], [1.11, 2.23, 39.53], [3.91, 0.84, 39.54], [5.31, 1.53, 38.49], [2.51, 14.16, 38.16], [0.57, 0.17, 37.59], [4.45, 2.89, 37.59], [1.65, 2.89, 36.54], [3.37, 0.17, 36.54], [5.31, 14.16, 35.97], [2.51, 1.54, 35.63], [1.11, 0.84, 34.59], [3.87, 2.23, 34.54], [5.39, 1.68, 33.6], [2.53, 14.28, 33.34], [4.54, 0.47, 32.46], [0.52, 3.19, 32.81], [3.42, 3.08, 31.34], [1.78, 0.43, 31.71], [5.49, 14.25, 31.02], [3.32, 1.26, 31.09], [4.4, 0.54, 29.83], [1.44, 7.44, 49.29], [0.44, 6.76, 47.95], [2.55, 3.84, 48.25], [0.59, 4.97, 47.62], [4.51, 7.64, 47.38], [1.7, 7.63, 46.65], [3.33, 4.93, 46.16], [5.25, 3.98, 45.87], [2.6, 6.48, 45.49], [1.1, 5.92, 44.49], [3.91, 7.31, 44.46], [5.31, 6.59, 43.43], [2.51, 4.06, 43.1], [4.45, 5.22, 42.53], [0.57, 7.96, 42.54], [3.37, 7.96, 41.47], [1.65, 5.22, 41.48], [5.31, 4.06, 40.91], [2.51, 6.59, 40.58], [1.11, 7.28, 39.53], [3.91, 5.89, 39.54], [5.31, 6.58, 38.49], [2.51, 4.06, 38.16], [0.57, 5.22, 37.59], [4.45, 7.94, 37.59], [1.65, 7.94, 36.54], [3.37, 5.22, 36.54], [5.31, 4.06, 35.97], [2.51, 6.58, 35.63], [1.15, 5.87, 34.51], [3.88, 7.22, 34.52], [5.38, 6.67, 33.53], [2.45, 4.12, 33.12], [4.51, 5.53, 32.31], [0.48, 8.18, 32.75], [3.37, 8.2, 31.38], [1.74, 5.47, 31.55], [5.38, 4.2, 30.78], [3.26, 6.41, 31.04], [4.21, 5.69, 29.67], [1.44, 12.49, 49.29], [0.44, 11.81, 47.95], [2.55, 8.89, 48.25], [0.59, 10.02, 47.62], [4.51, 12.69, 47.38], [1.7, 12.68, 46.65], [3.33, 9.98, 46.16], [5.25, 9.03, 45.87], [2.6, 11.53, 45.49], [1.1, 10.97, 44.49], [3.91, 12.36, 44.46], [5.31, 11.63, 43.43], [2.51, 9.11, 43.1], [4.45, 10.27, 42.53], [0.57, 13.01, 42.54], [3.37, 13.01, 41.47], [1.65, 10.27, 41.48], [5.31, 9.11, 40.91], [2.51, 11.64, 40.58], [1.11, 12.33, 39.53], [3.91, 10.94, 39.54], [5.31, 11.63, 38.49], [2.51, 9.11, 38.16], [0.57, 10.27, 37.59], [4.45, 12.99, 37.59], [1.65, 12.99, 36.54], [3.37, 10.27, 36.54], [5.31, 9.11, 35.97], [2.51, 11.63, 35.63], [1.12, 10.86, 34.62], [3.89, 12.31, 34.56], [5.41, 11.71, 33.63], [2.38, 9.08, 33.19], [4.47, 10.58, 32.46], [0.6, 13.28, 33.03], [3.44, 13.26, 31.61], [1.62, 10.59, 31.76], [5.29, 9.42, 30.79], [3.16, 11.5, 31.31], [4.05, 10.91, 29.85]], "largest_force_eV_per_A": 0.031}, "notes_on_the_results": {"warnings": ["Alone, the slab of BaSiN₂ has states deep in its gap, as a face that isn't fully reconstructed does. Its bare levels, the dipole and the work may therefore be far from a real surface's, and so may the line-up where the crystals hardly bond.", "The slab of BiGaO₃ carries a field, by which its levels are put 0.19 eV lower at the interface than in its middle. The values are less sure for that.", "BiGaO₃'s bare levels, and so the dipole, are those of its partly filled plane, and may be far from a real surface's. So may the line-up, where the crystals hardly bond.", "In r²SCAN's narrower gaps the two crystals' bands overlap, so charge that passes between them may make the offsets too small."]}, "run_times": ["structure search with the learned potential PET-MAD and D3 (248 atoms): 666 s on 16 vCPUs (AMD EPYC).", "r²SCAN+rVV10 potentials and edges of a bulk crystal in our DFT code, 2 runs (16 to 20 atoms): 5 to 7 s each on 16 vCPUs (AMD EPYC).", "HSE06 band edges of a bulk crystal in our DFT code (16 atoms): 11 s on 16 vCPUs (Intel Xeon).", "HSE06 band edges of a bulk crystal in our DFT code (20 atoms): 26 s on 60 vCPUs (AMD EPYC).", "r²SCAN+rVV10 relaxation of a slab in our DFT code, 3 runs (120 to 248 atoms): 127 to 1,436 s each on 16 vCPUs (AMD EPYC).", "r²SCAN+rVV10 single point of a slab in our DFT code, 3 runs (120 to 248 atoms): 65 to 553 s each on 16 vCPUs (AMD EPYC, Intel Xeon)."]}